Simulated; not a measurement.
{"series": "Wet etching by NH₂O⁻, with 3 further water molecules: Si–H, with OH or GeH₃ on the centre", "what_changes": "the number of GeH₃ groups on the centre", "about": "These values are gathered from the members' own records, and the series may have further members that aren't given here. A pair of members is compared in the methods that have both. The methods disagree on it if two put it in opposite orders, each by more than any stated margin, and it's otherwise too close to tell if one is within that margin. Signs are counted likewise. A percentage is null where the mean size is within the margin. Agreement between methods doesn't show that they're right.", "quantities": [{"quantity": "the free-energy barrier at 25 °C, in kJ/mol, as the largest rise from the separate reactants, their complex or an intermediate", "methods_and_checks": ["Each cluster is a free molecule, whose name gives the bond that breaks after a dash, or as atoms 1 and 2 of its SMILES, and one step's rate isn't a film's etch rate. The functionals' values are def2-TZVPD single points by PySCF 2.15.1, in SMD water unless another continuum is named, on B3LYP-D4's structures, which a learned potential proposed, and with B3LYP-D4's vibrations. Any CCSD(T) is Psi4 1.11's DLPNO, with MP2's correction to the basis limit and ωB97M-V's solvation. The separate reactants are the cluster alone, and the etchant with its waters, each at 1 mol/L but for water, which is pure. Every method's barrier is along the path whose top is the lowest found by ωB97M-V, though it may start from a minimum beside that path, and every method's highest free energy is on that same path, which needn't be the lowest by the other methods. These calculations missed their check against measurements. ωB97M-V's barriers are 13 kJ/mol (17%) off on average for molecules in water, and order 49 of 53 clearly different pairs rightly, but its differences are about as far off as the measured ones are large. Against films' etch rates it's 27 kJ/mol (30%) off for Si, Ge and their compounds, and 44 (54%) too low for metals' oxides. It orders only 24 of 35 clear pairs of films rightly, and wrongly makes nitride faster than silica in dilute HF, and Ge slower than Si in H₂O₂."], "members": [{"member": "Si(OH)₃–H", "note": "Associative.", "ωB97M-V": 65.0, "PBE0-D3(BJ)": 69.9, "r²SCAN-D4": 64.3, "LC-ωPBE-D3(BJ)": 70.4, "CCSD(T)": 75.2, "ωB97M-V in C-PCM": 68.4}, {"member": "Si(GeH₃)₃–H", "note": "Associative. Its record lists a doubt.", "ωB97M-V": 83.8, "PBE0-D3(BJ)": 80.7, "r²SCAN-D4": 73.8, "LC-ωPBE-D3(BJ)": 85.6}]}, {"quantity": "the path's highest free energy above the separate reactants at 25 °C, in kJ/mol", "methods_and_checks": ["Each cluster is a free molecule, whose name gives the bond that breaks after a dash, or as atoms 1 and 2 of its SMILES, and one step's rate isn't a film's etch rate. The functionals' values are def2-TZVPD single points by PySCF 2.15.1, in SMD water unless another continuum is named, on B3LYP-D4's structures, which a learned potential proposed, and with B3LYP-D4's vibrations. Any CCSD(T) is Psi4 1.11's DLPNO, with MP2's correction to the basis limit and ωB97M-V's solvation. The separate reactants are the cluster alone, and the etchant with its waters, each at 1 mol/L but for water, which is pure. Every method's barrier is along the path whose top is the lowest found by ωB97M-V, though it may start from a minimum beside that path, and every method's highest free energy is on that same path, which needn't be the lowest by the other methods. These calculations missed their check against measurements. ωB97M-V's barriers are 13 kJ/mol (17%) off on average for molecules in water, and order 49 of 53 clearly different pairs rightly, but its differences are about as far off as the measured ones are large. Against films' etch rates it's 27 kJ/mol (30%) off for Si, Ge and their compounds, and 44 (54%) too low for metals' oxides. It orders only 24 of 35 clear pairs of films rightly, and wrongly makes nitride faster than silica in dilute HF, and Ge slower than Si in H₂O₂."], "members": [{"member": "Si(OH)₃–H", "ωB97M-V": 44.6, "PBE0-D3(BJ)": 44.0, "r²SCAN-D4": 38.1, "LC-ωPBE-D3(BJ)": 51.7, "CCSD(T)": 55.2, "ωB97M-V in C-PCM": 40.5}, {"member": "Si(GeH₃)₃–H", "ωB97M-V": 83.8, "PBE0-D3(BJ)": 80.7, "r²SCAN-D4": 73.8, "LC-ωPBE-D3(BJ)": 85.6}]}]}